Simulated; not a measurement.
{"film": "amorphous InGaZnO₄ of low density (5.24 g/cm³)", "defect": "an added N₂ molecule", "series": "N₂ molecules in amorphous InGaZnO₄ of low density (5.24 g/cm³), from site to site", "method": "Plane-wave PAW DFT in our DFT code, at the one k-point (¼, ¼, ¼) and at the film's own fixed lattice. r²SCAN found the structures, with the middle of a smooth cutoff at 330 eV in the searches and then at 540 eV. HSE06, DD-PBE0 and HISS are single points at those structures, at 510 eV. DD-PBE0 has 1/ε∞ = 0.307 of exact exchange, by the film's calculated ε∞, and HISS is a double range-separated hybrid. An even number of electrons was relaxed without spin, and then tested for a lower magnetic state in r²SCAN, but not in the hybrids. \"HSE06, relaxed\" is no single point, but has each structure converged again in HSE06. At each charge DFT relaxed starting structures about the site. Where a first round of those gave a form of the wanted sort, with an even number of electrons, a learned potential proposed more. The lowest form of that sort was taken, which needn't be the lowest in the cell. Where hops were searched, it then settled, step by step, into any lower minimum that it reaches with its charge kept, either over less than 0.2 eV or, if that minimum is no hop away, by a way no higher than its lowest hop. The film wasn't annealed about it. Only whole, neutral N₂ was searched. The first starts lay within about 3.5 Å of the chosen O, and were followed wherever they relaxed to. No dispersion correction was added, which would lower a molecule's energy in the film. Its turning and rattling are treated as harmonic vibrations, which is crude in a wide void. A formation energy counts from the free molecule at rest. The edges are from a 2×2×2 mesh through Γ. Electrons that spread over more than a quarter of the atoms are the band's, and give no value. Atoms' charges and spins, lengths and harmonic wavenumbers are r²SCAN's, the last with all but the defect's own atoms held. A free energy adds the ideal gases, those atoms' modes and an O₂'s spin states, less the chosen O's three modes for each O of the film that those atoms include or replace, and no other change in the film's vibrations or edges. To see whether the glass itself had relaxed, each of r²SCAN's forms was undone and relaxed, which can miss a gain. A form one hop away wasn't, and may include one. It's the end of a hop that was recorded, and others may end lower. In, Ga and Zn count as bonded to O, F or N within 2.65, 2.35 and 2.5 Å, and to Cl within 0.35 more. Two anions are bonded within 2.1 Å, or 2.3 with Cl. A metal's count of O leaves out an added O₂. Its bond to O is broken or made if it passes that length by 0.15 Å on both sides. Coordinates are in Å from the middle of the defect's anions, or from the O that has most of a lone hole, as are a form's distances to the chosen site and to other forms. The film's change leaves out any atom that is added or taken out, with its bonds.", "film's_making": "The film is modelled by 8 cubic, periodic and stoichiometric cells of 168 atoms, with no surface and no hydrogen of their own. A learned potential cooled each from a melt, at 10 K/ps from 1,900 to 700 K, in a swollen box that it then released, which left it less dense, with wider voids. r²SCAN relaxed the cells to zero pressure, though a cube keeps a shear stress of about 1 GPa, and aged them: it put a vacancy (neutral, and +2) or a proton at each O, or a hydride beside each metal atom, relaxed, undid that and relaxed again, and kept any form that was over 0.04 eV lower with no O–O or metal–metal bond. A wider search can still find lower ones. A sputtered or ALD film isn't made so, and its structure may differ.", "known_errors": "At 30 sites of ten such defects in three compositions, r²SCAN's search was repeated with up to twice the starts and other random shakes. Of their 55 forms, 51 kept their energy within 0.05 eV. The other four differed by 0.3 to 0.5 eV (20 to 35% of r²SCAN's mean gap), two each way, so a search can miss a lower form. In cells four times as large, relaxed again in r²SCAN at the lower cutoff and with no new search, 55 formation energies moved by 0.13 eV, and 39 levels by 0.12 (root mean squares; both about 9% of that gap). Those of charged added O, of two holes and of two trapped electrons moved by up to 0.5. At the same structures, 16 r²SCAN levels differed in VASP by 0.04 eV, and 47 formation energies by 0.08 (root mean squares; 3 and 6% of that gap).", "lab_check": "No energy or level of this defect in an amorphous film was compared with a measurement, so those and their trends with composition are unchecked.", "cell": {"atoms": "In24 Ga24 Zn24 O96", "side_Å": 13.19, "film's_density_g/cm³": 5.24}, "site": "cell 5, site 79, an O that was chosen beside its cell's widest void", "cell's_gap_eV": {"r²SCAN": 1.35, "HSE06": 2.49, "DD-PBE0": 3.74, "HISS": 3.38, "HSE06, relaxed": 2.54}, "charges": [{"charge": "0", "starting_structures": "27", "it_is": "an N₂ molecule", "bonds": ["N–N at 1.093 Å"], "its_anions": [{"atom": "N", "its_metals_(and_how_many_O_each_has)": "Zn at 2.26 Å (3 O)", "Bader_charge_e": -0.11}, {"atom": "N", "its_metals_(and_how_many_O_each_has)": "none", "Bader_charge_e": 0.09}], "from_the_chosen_site_Å": 2.87, "film's_change": {"furthest_move": "Zn by 0.12 Å"}, "atoms_within_3.5_Å_xyz": "N 0.27 -0.14 0.45; N -0.27 0.14 -0.45; Zn 0.95 -1.12 2.37; O 1.87 1.50 -1.72; O -1.30 1.52 2.41; Zn -2.16 -1.56 1.80; O 1.59 -1.61 -2.35; O -2.15 2.47 -0.34; O -3.26 -0.33 0.75; Ga -1.22 2.94 1.22; O 1.46 -2.70 1.49; O 0.48 3.37 0.46; O -0.76 -1.12 3.17; Zn -3.28 0.94 -0.72; Ga 1.83 0.18 -2.96", "its_own_atoms'_wavenumbers_cm⁻¹": [2406, 201, 165, 133, 108, 92], "formation_energy_eV": {"r²SCAN": -0.08, "HSE06": 0.21, "DD-PBE0": 0.19, "HISS": 0.13, "HSE06, relaxed": 0.21}, "to_add_for_a_free_energy_eV": {"against": "1 bar of N₂", "100 °C": 0.55}}], "note_on_the_runs": "A run of rough relaxations has up to four, with the time of all and the steps of the longest.", "run_times": ["rough r²SCAN relaxations of a search, in our DFT code, 8 runs (168 to 170 atoms): 176 to 1,857 s each on 4 vCPUs (AMD EPYC, Intel Xeon).", "relaxations with a learned potential, and not DFT (170 atoms): 7 s on one shared H100.", "r²SCAN relaxation and single point, in our DFT code, 2 runs (168 to 170 atoms): 262 to 617 s each on 8 vCPUs (AMD EPYC, Intel Xeon).", "single points in HSE06, DD-PBE0, HISS, with the search for lower states, in our DFT code (170 atoms): 58 s on one H100.", "HSE06 relaxation and single point, in our DFT code (170 atoms): 28 s on one H100.", "r²SCAN force constants by finite differences, in our DFT code, 2 runs (168 to 170 atoms): 197 to 411 s each on 8 vCPUs (AMD EPYC).", "the molecule N₂ in each method, with its modes, in our DFT code (2 atoms): 323 s on 8 vCPUs (Intel Xeon).", "rough r²SCAN relaxations of a search, in our DFT code (168 atoms): 62 s on 8 vCPUs (AMD EPYC).", "single points in HSE06, DD-PBE0, HISS, with the search for lower states, in our DFT code (168 atoms): 46 s on one H200.", "HSE06 relaxation and single point, in our DFT code (168 atoms): 27 s on one H200.", "single points in r²SCAN, HSE06, DD-PBE0, HISS, with the search for lower states, in our DFT code (168 atoms): 127 s on one H200.", "single points in HSE06, with the search for lower states, in our DFT code (168 atoms): 38 s on one H200."]}